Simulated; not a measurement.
{"series": "Wet etching by water, helped by HF, with 3 further water molecules: Si–H, with H or SiH₃ on the centre", "what_changes": "the number of SiH₃ groups on the centre", "about": "These values are gathered from the members' own records, and the series may have further members that aren't given here. A pair of members is compared in the methods that have both. The methods disagree on it if two put it in opposite orders, each by more than any stated margin, and it's otherwise too close to tell if one is within that margin. Signs are counted likewise. A percentage is null where the mean size is within the margin. Agreement between methods doesn't show that they're right.", "quantities": [{"quantity": "the free-energy barrier at 25 °C, in kJ/mol, as the largest rise from the separate reactants, their complex or an intermediate", "methods_and_checks": ["Each cluster is a free molecule, whose name gives the bond that breaks after a dash, or as atoms 1 and 2 of its SMILES, and one step's rate isn't a film's etch rate. The functionals' values are def2-TZVPD single points by PySCF 2.15.1, in SMD water unless another continuum is named, on B3LYP-D4's structures, which a learned potential proposed, and with B3LYP-D4's vibrations. Any CCSD(T) is Psi4 1.11's DLPNO, with MP2's correction to the basis limit and ωB97M-V's solvation. The separate reactants are the cluster alone, and the etchant with its waters, each at 1 mol/L but for water, which is pure. Every method's barrier is along the path whose top is the lowest found by ωB97M-V, though it may start from a minimum beside that path, and every method's highest free energy is on that same path, which needn't be the lowest by the other methods. These calculations missed their check against measurements. ωB97M-V's barriers are 13 kJ/mol (17%) off on average for molecules in water, and order 49 of 53 clearly different pairs rightly, but its differences are about as far off as the measured ones are large. Against films' etch rates it's 27 kJ/mol (30%) off for Si, Ge and their compounds, and 44 (54%) too low for metals' oxides. It orders only 24 of 35 clear pairs of films rightly, and wrongly makes nitride faster than silica in dilute HF, and Ge slower than Si in H₂O₂.", "Water's own path also runs in such a bath, so a barrier above water's doesn't mean that this etchant slows the step."], "members": [{"member": "SiH(SiH₃)₂–H", "note": "Associative.", "ωB97M-V": 134.3, "PBE0-D3(BJ)": 128.6, "r²SCAN-D4": 127.0, "LC-ωPBE-D3(BJ)": 131.7, "CCSD(T)": 149.9, "ωB97M-V in C-PCM": 154.5}, {"member": "Si(SiH₃)₃–H", "note": "Associative.", "ωB97M-V": 140.7, "PBE0-D3(BJ)": 129.4, "r²SCAN-D4": 124.0, "LC-ωPBE-D3(BJ)": 138.2, "CCSD(T)": 159.0, "ωB97M-V in C-PCM": 152.4}], "agreement": {"margin": 4.0, "all methods": {"on_each_member's_sign": {"agree": 2, "disagree": 0}, "on_each_pair's_order": {"agree": 0, "disagree": 0, "too_close_to_tell": 1}}, "PBE0-D3(BJ) against ωB97M-V": {"on_each_member's_sign": {"agree": 2, "disagree": 0}, "on_each_pair's_order": {"agree": 0, "disagree": 0, "too_close_to_tell": 1}, "mean_difference": -8.5, "mean_absolute_difference_as_percent_of_the_mean_size": 6.2, "mean_absolute_difference_in_changes_between_members_as_percent_of_their_mean_size": 87.5}, "r²SCAN-D4 against ωB97M-V": {"on_each_member's_sign": {"agree": 2, "disagree": 0}, "on_each_pair's_order": {"agree": 0, "disagree": 0, "too_close_to_tell": 1}, "mean_difference": -12.0, "mean_absolute_difference_as_percent_of_the_mean_size": 8.7, "mean_absolute_difference_in_changes_between_members_as_percent_of_their_mean_size": 146.9}, "LC-ωPBE-D3(BJ) against ωB97M-V": {"on_each_member's_sign": {"agree": 2, "disagree": 0}, "on_each_pair's_order": {"agree": 1, "disagree": 0}, "mean_difference": -2.55, "mean_absolute_difference_as_percent_of_the_mean_size": 1.9, "mean_absolute_difference_in_changes_between_members_as_percent_of_their_mean_size": 1.6}, "CCSD(T) against ωB97M-V": {"on_each_member's_sign": {"agree": 2, "disagree": 0}, "on_each_pair's_order": {"agree": 1, "disagree": 0}, "mean_difference": 17.0, "mean_absolute_difference_as_percent_of_the_mean_size": 12.3, "mean_absolute_difference_in_changes_between_members_as_percent_of_their_mean_size": 42.2}, "ωB97M-V in C-PCM against ωB97M-V": {"on_each_member's_sign": {"agree": 2, "disagree": 0}, "on_each_pair's_order": {"agree": 0, "disagree": 0, "too_close_to_tell": 1}, "mean_difference": 16.0, "mean_absolute_difference_as_percent_of_the_mean_size": 11.6, "mean_absolute_difference_in_changes_between_members_as_percent_of_their_mean_size": 132.8}}}, {"quantity": "the path's highest free energy above the separate reactants at 25 °C, in kJ/mol", "methods_and_checks": ["Each cluster is a free molecule, whose name gives the bond that breaks after a dash, or as atoms 1 and 2 of its SMILES, and one step's rate isn't a film's etch rate. The functionals' values are def2-TZVPD single points by PySCF 2.15.1, in SMD water unless another continuum is named, on B3LYP-D4's structures, which a learned potential proposed, and with B3LYP-D4's vibrations. Any CCSD(T) is Psi4 1.11's DLPNO, with MP2's correction to the basis limit and ωB97M-V's solvation. The separate reactants are the cluster alone, and the etchant with its waters, each at 1 mol/L but for water, which is pure. Every method's barrier is along the path whose top is the lowest found by ωB97M-V, though it may start from a minimum beside that path, and every method's highest free energy is on that same path, which needn't be the lowest by the other methods. These calculations missed their check against measurements. ωB97M-V's barriers are 13 kJ/mol (17%) off on average for molecules in water, and order 49 of 53 clearly different pairs rightly, but its differences are about as far off as the measured ones are large. Against films' etch rates it's 27 kJ/mol (30%) off for Si, Ge and their compounds, and 44 (54%) too low for metals' oxides. It orders only 24 of 35 clear pairs of films rightly, and wrongly makes nitride faster than silica in dilute HF, and Ge slower than Si in H₂O₂.", "Water's own path also runs in such a bath, so a barrier above water's doesn't mean that this etchant slows the step."], "members": [{"member": "SiH(SiH₃)₂–H", "ωB97M-V": 134.3, "PBE0-D3(BJ)": 128.6, "r²SCAN-D4": 127.0, "LC-ωPBE-D3(BJ)": 131.7, "CCSD(T)": 149.9, "ωB97M-V in C-PCM": 154.5}, {"member": "Si(SiH₃)₃–H", "ωB97M-V": 140.7, "PBE0-D3(BJ)": 129.4, "r²SCAN-D4": 124.0, "LC-ωPBE-D3(BJ)": 138.2, "CCSD(T)": 159.0, "ωB97M-V in C-PCM": 152.4}], "agreement": {"margin": 4.0, "all methods": {"on_each_member's_sign": {"agree": 2, "disagree": 0}, "on_each_pair's_order": {"agree": 0, "disagree": 0, "too_close_to_tell": 1}}, "PBE0-D3(BJ) against ωB97M-V": {"on_each_member's_sign": {"agree": 2, "disagree": 0}, "on_each_pair's_order": {"agree": 0, "disagree": 0, "too_close_to_tell": 1}, "mean_difference": -8.5, "mean_absolute_difference_as_percent_of_the_mean_size": 6.2, "mean_absolute_difference_in_changes_between_members_as_percent_of_their_mean_size": 87.5}, "r²SCAN-D4 against ωB97M-V": {"on_each_member's_sign": {"agree": 2, "disagree": 0}, "on_each_pair's_order": {"agree": 0, "disagree": 0, "too_close_to_tell": 1}, "mean_difference": -12.0, "mean_absolute_difference_as_percent_of_the_mean_size": 8.7, "mean_absolute_difference_in_changes_between_members_as_percent_of_their_mean_size": 146.9}, "LC-ωPBE-D3(BJ) against ωB97M-V": {"on_each_member's_sign": {"agree": 2, "disagree": 0}, "on_each_pair's_order": {"agree": 1, "disagree": 0}, "mean_difference": -2.55, "mean_absolute_difference_as_percent_of_the_mean_size": 1.9, "mean_absolute_difference_in_changes_between_members_as_percent_of_their_mean_size": 1.6}, "CCSD(T) against ωB97M-V": {"on_each_member's_sign": {"agree": 2, "disagree": 0}, "on_each_pair's_order": {"agree": 1, "disagree": 0}, "mean_difference": 17.0, "mean_absolute_difference_as_percent_of_the_mean_size": 12.3, "mean_absolute_difference_in_changes_between_members_as_percent_of_their_mean_size": 42.2}, "ωB97M-V in C-PCM against ωB97M-V": {"on_each_member's_sign": {"agree": 2, "disagree": 0}, "on_each_pair's_order": {"agree": 0, "disagree": 0, "too_close_to_tell": 1}, "mean_difference": 16.0, "mean_absolute_difference_as_percent_of_the_mean_size": 11.6, "mean_absolute_difference_in_changes_between_members_as_percent_of_their_mean_size": 132.8}}}]}